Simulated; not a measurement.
{"formula": "CoV4S8", "space_group": "P6_3/mmc", "property": "orbital make-up of the electronic states", "method": {"name": "r²SCAN, with Löwdin's projections of the states", "program": "our DFT code", "known_error": "In our tests on 61 crystals, our DFT code and VASP agreed within 0.05 eV on a centre and 1 point on a share nine times in ten, but another choice of orbitals often changes a share by 10 to 60% of itself, and typically moves a centre by 0.1 eV, or by 0.3 for an early metal's d and 0.7 for a metal's p."}, "notes": ["Our DFT code projects the states on free atoms' orbitals, made orthogonal by Löwdin's method, and our own script averages over energy, so counts and shares are approximate.", "A shell's centre is the mean energy of the middle 80% of its filled states, over all its element's atoms, and its marks are the means around their 10% and 90% points. Its count includes its share of the bonds, so a formally empty shell has one too.", "Energies are from the Fermi level, and states are counted down to −12 eV, or −17 for V 3d and S 3p. A shell may have gaps between its marks, so its centre is a mean and needn't be a level. Weight in a distant band can pull a mark far out, and the centre too.", "Densities of states are of both spins, and are converged to about 5%, except beside narrow peaks and in dips. Those at the Fermi level are averaged over about 0.1 eV, so beside a steep edge they take in its tail.", "The rest of the states lies in shells that aren't named, such as most elements' outer s, or in no orbital, as between the atoms. Most metals' empty p shells aren't projected on, so their neighbours' counts and shares take in part of that weight.", "The remaining notes are on the crystal's structure and ground state.", "r²SCAN can give a metal moments that are too large, or that the real one lacks, and can choose the wrong order."], "caution": "The crystal's structure or ground state is in some doubt; see the notes after the results.", "structure": {"cell": {"a": 6.413, "c": 11.809}, "sites": [["Co", "2a", 0, 0, 0], ["V", "2b", 0, 0, 0.25], ["V", "6h", 0.4937, 0.9874, 0.25], ["S", "4f", "1/3", "2/3", 0.1233], ["S", "12k", 0.1666, 0.3332, 0.627]], "relaxed_in": "r²SCAN", "starting_structure": "a guess, made by putting other elements into another crystal's structure, and relaxing or resizing it with learned potentials"}, "values": {"filled_shells": {"Co 3d": {"electrons_per_atom": 7.5, "centre_eV": -2.72, "lower_mark_eV": -5.3, "upper_mark_eV": -1.0}, "V 3d": {"electrons_per_atom": 3.9, "centre_eV": -2.54, "lower_mark_eV": -6.9, "upper_mark_eV": -0.4}, "S 3p": {"electrons_per_atom": 4.5, "centre_eV": -3.85, "lower_mark_eV": -6.1, "upper_mark_eV": -1.7}}, "states_at_the_fermi_level_per_eV_per_atom": 0.051, "mean_states_per_eV_per_atom_in_ranges_from_the_fermi_level": {"−1.5 to 0 eV": 0.52, "−0.3 to 0 eV": 0.29, "0 to 0.3 eV": 0.28, "0 to 1.5 eV": 0.47}, "shares_at_the_fermi_level_percent": {"V 3d": 75, "S 3p": 16, "Co 3d": 4, "the rest": 6}, "states_at_the_fermi_level_per_eV_per_atom_of_its_element": {"Co 3d": 0.027, "V 3d": 0.12, "S 3p": 0.013}}, "ground_state": {"method": "r²SCAN", "program": "our DFT code", "energy_above_hull_meV_per_atom": 42, "magnetic_order": "antiferromagnetic", "kind_of_order_is_decided_in_this_method": false}, "notes_on_the_results": {"notes": ["Within 1.5 eV of the Fermi level the density of states, per eV and atom and averaged over about 0.1 eV, is highest (0.87) at +1.15 eV. Within 1.5 eV of the Fermi level it is lowest (0.051) at the Fermi level.", "The remaining notes are on the crystal's structure and ground state.", "Another structure of this formula, one built by analogy in space group P-1, lies 21 meV per atom below the crystal.", "The magnetic order is undecided, since the lowest states are too close to rank with confidence.", "In its magnetic order, a distortion shifts atoms by up to 0.06 Å, which is averaged out in the structure that is given.", "The ground state's bands, in r²SCAN, touch or overlap only slightly, and that functional can close a real gap."]}, "run_times": {"this_property": ["Our DFT code, r²SCAN single point with density of states (52 atoms, 72 k-points, 360-point k-mesh for the density of states, spin-polarised): 6.3 min on 16 vCPUs (AMD EPYC)."]}}